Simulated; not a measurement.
{"reaction": "MoBr4 + N2H4 → Mo(NH2NH)Br3 + HBr", "what": "Protolysis in the gas: the NH2NH of N2H4 takes the place of Br on Mo, and that leaves with its H.", "about": "One reaction of two uncharged molecules in the gas. The first is a precursor for atomic layer or chemical vapour deposition, a fragment of one or the product of its earlier exchanges, and the other a co-reactant, etchant, by-product or radical that it may meet. Such reactions run where doses overlap, and are only analogues of those on a surface. The reaction was listed by rule, so the same pair may react faster in another way, and its molecules may never have been made. Each is taken as a monomer, though some, such as BH3 and many of Al's, dimerise. Formulas show which atoms are joined, and no multiple bonds.", "method": {"program": "PySCF 2.15.1, in Gaussian basis sets with density fitting. Elements beyond Kr have scalar-relativistic core potentials, and lighter ones no relativity.", "search": "The learned potential OrbMol-v2 searched each molecule's shapes, conformers and spins. It sought the path from random guesses with the bonds half made, and by drawing the free molecules together, and followed each saddle down on both sides. Isomers of one complex are taken to interconvert freely.", "structures": "The lowest few forms of each molecule and the lowest path's saddles were relaxed in ωB97X-D3(BJ), in def2-TZVP with def2-SVP on C and H. So were that path's intermediates, and the reactants' complex and the deepest one where the potential binds them by over 34 kJ/mol, in one whole spin. That functional also gave the harmonic vibrations (by finite differences), the dipoles, the Mayer bond orders and the Hirshfeld charges, whose free atoms are spherical, spin-restricted Hartree–Fock ones.", "energies": "Single points on those structures in def2-TZVPD, with no counterpoise correction. ωB97M-V is the main method, and each molecule has the spin that is lowest in it. Open shells are unrestricted, and so is a singlet saddle, pair's complex or molecule with a partly filled d shell, where ωB97X-D3(BJ) finds that lower. Those states were tested for stability only in that functional, from which the others start. The d⁰ molecules of Cr, Ru and Os were tested too, unless a doubt says otherwise, but are taken as open shells only where all four functionals prefer that by 8 kJ/mol or more, since exact exchange favours it. Other singlet molecules are restricted and untested. r²SCAN has no exact exchange, and usually puts barriers too low. Spin–orbit coupling is left out, but for the levels of free O, OH and halogen atoms, which are from separate first-order PBE0 runs in our DFT code.", "CCSD(T)": "On restricted Hartree–Fock orbitals with a frozen core, in def2-TZVPP, plus MP2's change on going to def2-QZVPP. It isn't extrapolated to a complete basis. Transition metals' outer s and p shells, and the d shells of Ga to Br and In to I, are correlated in these valence bases with no counterpoise correction, which overbinds their saddles and complexes (by up to 26 kJ/mol, or 39%, in a few tests in MP2).", "thermal_terms": "Ideal gases at 1 bar, of rigid rotors with unscaled harmonic vibrations, each in one conformer. The entropy of modes under about 100 cm⁻¹ is damped by Grimme's formula. All the methods share these terms.", "rates": "Transition-state theory from the free reactants over each saddle, with Eckart's tunnelling. That is in series with their meeting, as hard spheres 5 Å across, and with the products' parting, by detailed balance with such a meeting (or for a single product, with its falling apart at kT/h). They're forward rates, in the limit of high pressure, with any complex in a steady state. An error of 10 kJ/mol changes one eightfold at 300 °C. The shared entropies' error can be tenfold too, and isn't in the spread."}, "known_errors": ["Against measurements on small molecules, ωB97M-V missed three of our five marks. Its reaction enthalpies are off by 7 kJ/mol on average (8%) in 27 cases with no transition metal, which passed, and by 20 (24%) in 14 with one, which missed. Its 16 rates of abstraction are off threefold on average, which passed. Its 12 other rates are off twentyfold, and their changes between like cases by 106%, which missed. The worst are its only two of transition metals: Ti(NMe2)4 with NH3 is ten million times too slow, for no known reason, and Fe(CO)4 with H2, which changes spin, 20,000 times too fast. Its 20 activation energies are off by 7 kJ/mol (42%), which missed. In that order CCSD(T), which lacks that Ti case, is off by 6%, 16%, elevenfold, eightfold and 21%. Four more cases have no calculated rate. Nearly all the rates are of silanes and germanes, and none is of Mo, W, Ru, Rh or Ir, nor of an exchange between centres, a silylation, an addition to an oxo or a transfer of O.", "In 47 random cases with a rate, most of them small, a separate search from other random starts gave one over ten times higher in 1 (2%), by 300,000 times, and over ten times lower in 2.", "DFT refines only the potential's lowest saddle for a stage, unless that fails. "], "molecules": {"MoBr4": {"spin": "triplet", "other_spins_over_it_kJ_mol": {"singlet, as one determinant that mixes spins (⟨S²⟩ is 1.00 in ωB97M-V), so the pure spin's gap can be twice this": {"ωB97M-V": 33.7, "PW6B95-D3(BJ)": 31.6, "PBE0-D3(BJ)": 34.6, "r²SCAN-D4": 41.5}}, "reacting_bonds": ["Mo–Br 2.36 Å, order 1.17"], "charges_e": ["Mo +0.49"], "dipole_D": 0.0, "symmetry_number": 12}, "N2H4": {"spin": "singlet", "reacting_bonds": ["H–N 1.02 Å, order 0.99"], "dipole_D": 2.04, "symmetry_number": 2}, "Mo(NH2NH)Br3": {"spin": "triplet", "other_spins_over_it_kJ_mol": {"singlet, as one determinant that mixes spins (⟨S²⟩ is 0.99 in ωB97M-V), so the pure spin's gap can be twice this": {"ωB97M-V": 33.3, "PW6B95-D3(BJ)": 30.4, "PBE0-D3(BJ)": 33.2, "r²SCAN-D4": 38.9}}, "reacting_bonds": ["Mo–N 1.91 Å, order 1.04; summed over that group's 2 donor atoms, 1.48"], "charges_e": ["Mo +0.53"], "dipole_D": 6.43, "symmetry_number": 1}, "HBr": {"spin": "singlet", "reacting_bonds": ["H–Br 1.42 Å, order 0.99"], "dipole_D": 0.95, "symmetry_number": 1}}, "reaction_enthalpy_at_298_K_kJ_mol": {"ωB97M-V": -12.1, "PW6B95-D3(BJ)": 0.7, "PBE0-D3(BJ)": -2.3, "r²SCAN-D4": -1.2, "CCSD(T)": -7.1, "range": "12.8 kJ/mol, of values near zero", "signs": "too near zero to tell"}, "of_which_zero_point_kJ_mol": -11.8, "reaction_entropy_at_298_K_J_mol_K": -0.8, "ωB97M-V_reaction_free_energy_at_1_bar_kJ_mol": {"100 °C": -12.2, "200 °C": -13.0, "300 °C": -14.1, "400 °C": -15.4}, "paths": [{"whole_spin": "triplet", "tries": 232, "path": "The lowest found. A lower one may exist.", "stages": [{"saddle_between": "the reactants' complex and the products' complex, by descents in DFT", "imaginary_mode_cm-1": "282i", "enthalpy_over_the_free_reactants_at_298_K_kJ_mol": {"ωB97M-V": -21.8, "PW6B95-D3(BJ)": -10.7, "PBE0-D3(BJ)": -18.0, "r²SCAN-D4": -14.4, "range": "11.1 kJ/mol, 68% of their mean size", "signs": "agree"}, "of_which_zero_point_kJ_mol": -6.4, "entropy_at_298_K_J_mol_K": -162.3, "parting": ["Mo–Br 2.78 Å, order 0.45", "H–N 1.77 Å, order 0.06"], "forming": ["Mo–N 2.04 Å, order 0.82; summed over that group's 2 donor atoms, 1.36", "H–Br 1.48 Å, order 0.83"], "charge_on_the_first_reactants_atoms_e": -0.2, "spin_on_them": 1.95, "structure_Å": "Mo 0.00 0.00 0.00; Br 0.68 -1.57 1.74; Br -1.12 2.04 -1.52; Br 2.21 0.73 -0.70; Br -1.27 -1.61 -1.27; N -0.08 1.46 1.53; H 0.01 2.46 1.35; H 0.32 1.17 2.41; N -1.35 0.94 1.21; H -1.72 0.39 1.98; H -1.83 1.84 -0.24"}], "lowest_complexes_found": [{"what": "the reactants' complex", "enthalpy_over_the_free_reactants_at_298_K_kJ_mol": {"ωB97M-V": -115.1, "PW6B95-D3(BJ)": -107.0, "PBE0-D3(BJ)": -113.2, "r²SCAN-D4": -110.1, "range": "8.1 kJ/mol, 7% of their mean size", "signs": "agree"}, "entropy_at_298_K_J_mol_K": -156.6, "parting": ["Mo–Br 2.40 Å, order 1.07", "H–N 1.02 Å, order 0.98"], "forming": ["Mo–N 2.26 Å, order 0.46; summed over that group's 2 donor atoms, 0.50", "H–Br 2.74 Å, order 0.03"], "charge_on_the_first_reactants_atoms_e": -0.19, "spin_on_them": 1.97}]}], "rates": {"°C": [100, 200, 300, 400], "log10_rate_constant_cm3_per_molecule_and_s": {"ωB97M-V": [-11.8, -12.2, -12.5, -12.6], "PW6B95-D3(BJ)": [-13.4, -13.5, -13.5, -13.4], "PBE0-D3(BJ)": [-12.4, -12.7, -12.8, -12.9], "r²SCAN-D4": [-12.9, -13.1, -13.1, -13.2], "range": [1.6, 1.3, 1.0, 0.8]}, "ωB97M-V_log10_chance_per_collision": [-2.4, -2.9, -3.2, -3.3], "ωB97M-V_limited_at_300_°C_by": "a saddle", "ωB97M-V_tunnelling_factor_at_the_highest_saddle": [1.0, 1.0, 1.0, 1.0]}, "doubts": ["Some of these results are doubtful; see the notes after them."], "notes_on_the_results": {"doubts": ["Its highest saddle lies below the free reactants in electronic energy, where transition-state theory overstates the rate. No barrier was sought on the way into the complex before it."]}, "run_times": ["search over shapes, conformers and spins, with the learned potential OrbMol-v2, 4 runs (2 to 9 atoms): 14 to 41 s each on 4 vCPUs (AMD EPYC).", "ωB97X-D3(BJ) relaxations and vibrations, and single points in four functionals, in PySCF (5 atoms): 6,673 s on 16 vCPUs (Intel Xeon).", "ωB97X-D3(BJ) relaxations and vibrations, and single points in four functionals, in PySCF, 2 runs (2 to 6 atoms): 10 to 35 s each on 4 vCPUs (AMD EPYC).", "ωB97X-D3(BJ) relaxations and vibrations, and single points in four functionals, in PySCF (9 atoms): 6,066 s on 8 vCPUs (AMD EPYC).", "search for a reaction's path, with the learned potential OrbMol-v2, 2 runs (11 atoms): 183 to 472 s each on 16 vCPUs (AMD EPYC, Intel Xeon).", "ωB97X-D3(BJ) saddle search and vibrations, and single points in four functionals, in PySCF (11 atoms): 4,042 s on 16 vCPUs (AMD EPYC).", "ωB97X-D3(BJ) relaxation of a complex, its vibrations, and single points in four functionals, in PySCF (11 atoms): 2,221 s on 16 vCPUs (AMD EPYC).", "CCSD(T) in a triple-zeta basis, and MP2 in that and a quadruple-zeta one, in PySCF, 2 runs (5 to 9 atoms): 3,244 to 11,029 s each on 32 vCPUs (AMD EPYC, Intel Xeon).", "CCSD(T) in a triple-zeta basis, and MP2 in that and a quadruple-zeta one, in PySCF, 2 runs (2 to 6 atoms): 6 to 22 s each on 4 vCPUs (AMD EPYC)."]}